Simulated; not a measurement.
{"formula": "TaNbP2", "space_group": "Imm2", "property": "plasma frequency and Fermi velocity", "method": {"name": "r²SCAN", "program": "The DFT code and BoltzTraP2 26.3.1", "known_error": "In our tests on 28 metals, its plasma frequencies missed the measured ones by 13% in the median and were mostly too high, most of all in the magnets Fe and FeSn, at 1.7 and 2.6 times the measured."}, "caution": "Some of these results are doubtful; see the notes after them.", "values": {"plasma_frequency_eV": null, "rms_fermi_velocity_1e5_m_per_s": null, "resistivity_times_mean_free_path_1e-16_ohm_m2": null}, "structure": {"cell": {"a": 3.327, "b": 3.337, "c": 11.42}, "sites": [["Ta", "2a", 0, 0, 0], ["Nb", "2b", 0, 0.5, 0.2502], ["P", "2a", 0, 0, 0.5827], ["P", "2b", 0, 0.5, 0.8336]], "relaxed_in": "r²SCAN", "starting_structure": "a guess, made by putting other elements into another crystal's structure, and relaxing or resizing it with learned potentials"}, "ground_state": {"method": "r²SCAN", "program": "dft", "energy_above_hull_meV_per_atom": 0, "magnetic_order": "none"}, "notes_on_the_results": {"notes": ["The sums over the Fermi surface are at 300 K, without spin–orbit coupling. The plasma frequency is Drude's, unscreened. All electrons are taken to have one mean free path λ, which isn't calculated. Correlations that make electrons heavier are left out. The figures below failed a check, so they are only a guide, and aren't given as values.", "The plasma frequency is 1.47 eV along a, 1.34 along b and 0.71 along c, with a root mean square of 1.22. The root-mean-square velocity is 4.87 × 10⁵ m/s. On their own k-mesh, these sums have 0.038 states per eV and atom at the Fermi level.", "The resistivity times λ is 125 × 10⁻¹⁶ Ω m² along a, 147 along b and 407 along c, with a harmonic mean of 173.", "These figures fail our check of the slopes at some points, where the interpolated ones are about 8% too shallow."]}, "run_times": {"this_property": ["r²SCAN single point with band energies, 6 runs (4 atoms, 768 k-points): from 14 s (bands at 192 k-points) to 44 s (bands at 503 k-points) on 4 vCPUs (AMD EPYC), summing to 2.4 min.", "r²SCAN single point with band energies, 6 runs (4 atoms, 768 k-points): from 16 s (bands at 1,331 k-points) to 32 s (bands at 3,429 k-points) on 16 vCPUs (AMD EPYC), summing to 2.2 min.", "BoltzTraP2, band interpolation and Boltzmann transport, 3 runs (4 atoms): from 5 s (2 bands, 192 irreducible k-points) to 11 s (3 bands, 1,331 irreducible k-points) on 4 vCPUs (AMD EPYC), summing to 22 s.", "BoltzTraP2, band interpolation and Boltzmann transport, 2 runs (4 atoms, 3 bands): 43 s (3,585 irreducible k-points) and 5.8 min (10,287 irreducible k-points) on 32 vCPUs.", "Together these used 4.2 vCPU-hours."]}}